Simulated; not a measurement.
{"series": "Adsorption of compounds of Ta on bare monoclinic HfO₂(-111)", "what_changes": "the ligands", "about": "These values are gathered from the members' own records, and the series may have further members that aren't given here. A pair of members is compared in the methods that have both. The methods disagree on it if two put it in opposite orders, each by more than any stated margin, and it's otherwise too close to tell if one is within that margin. Signs are counted likewise. A percentage is null where the mean size is within the margin. Agreement between methods doesn't show that they're right.", "quantities": [{"quantity": "adsorption energy, in eV", "methods_and_checks": ["Plane-wave PAW DFT, with one adsorbate in a periodic slab's cell. A learned potential proposed the poses, r²SCAN+rVV10 relaxed the best, and the other functionals took its lowest structure, which they relaxed again on metals and left as it was elsewhere, so another form may be lower in them. Each value is for the lowest structure found in which the adsorbate stays whole, counted from the clean slab and the free adsorbate, and is negative for binding. A member that reacted in every start, or in effect in its lowest structure, is missing. Reactions weren't searched for and no barrier was calculated, so a member with no remark on a lower product may be only metastable too. Members can also differ in their cell, as each one's coverage shows, and unlike surfaces in their slab's thickness and in how fully they're ended."], "members": [{"member": "TaF5", "note": "0.8 per nm²; Ta bonded to the surface's O at 1.90 Å; counted from the monomer, though its vapour can be largely dimers; the search also met a lower product of a reaction, at -4.12 eV in r²SCAN+rVV10; its class is unchecked against measurements", "r²SCAN+rVV10": -3.58, "rev-vdW-DF2": -3.01, "RPBE-D3": -2.62, "HSE06-D3": -3.58, "ωB97M-V": -3.67}, {"member": "TaCl5", "note": "0.8 per nm²; Ta bonded to the surface's O at 1.88 Å; its class is unchecked against measurements", "r²SCAN+rVV10": -3.5, "rev-vdW-DF2": -2.95, "RPBE-D3": -2.76, "HSE06-D3": -3.79, "ωB97M-V": -3.74}, {"member": "Ta(NMe2)5", "note": "0.8 per nm²; Ta bonded to the surface's O at 1.99 Å, with 2 Ta–N bonds much stretched; its class is unchecked against measurements; its own record has a doubt", "r²SCAN+rVV10": -2.6, "rev-vdW-DF2": -1.94, "RPBE-D3": -1.98, "HSE06-D3": -2.8, "ωB97M-V": -2.93}, {"member": "Ta(NtBu)(NEt2)3", "note": "0.6 per nm²; Ta bonded to the surface's O at 2.20 Å; its class is unchecked against measurements", "r²SCAN+rVV10": -2.84, "rev-vdW-DF2": -2.12, "RPBE-D3": -2.19, "HSE06-D3": -2.99, "ωB97M-V": -3.17}], "agreement": {"margin": 0.05, "all methods": {"on_each_member's_sign": {"agree": 4, "disagree": 0}, "on_each_pair's_order": {"agree": 5, "disagree": 1}}, "rev-vdW-DF2 against r²SCAN+rVV10": {"on_each_member's_sign": {"agree": 4, "disagree": 0}, "on_each_pair's_order": {"agree": 6, "disagree": 0}, "mean_difference": 0.625, "mean_absolute_difference_as_percent_of_the_mean_size": 20.0, "mean_absolute_difference_in_changes_between_members_as_percent_of_their_mean_size": 16.7}, "RPBE-D3 against r²SCAN+rVV10": {"on_each_member's_sign": {"agree": 4, "disagree": 0}, "on_each_pair's_order": {"agree": 5, "disagree": 1}, "mean_difference": 0.743, "mean_absolute_difference_as_percent_of_the_mean_size": 23.7, "mean_absolute_difference_in_changes_between_members_as_percent_of_their_mean_size": 30.8}, "HSE06-D3 against r²SCAN+rVV10": {"on_each_member's_sign": {"agree": 4, "disagree": 0}, "on_each_pair's_order": {"agree": 5, "disagree": 1}, "mean_difference": -0.16, "mean_absolute_difference_as_percent_of_the_mean_size": 5.1, "mean_absolute_difference_in_changes_between_members_as_percent_of_their_mean_size": 25.6}, "ωB97M-V against r²SCAN+rVV10": {"on_each_member's_sign": {"agree": 4, "disagree": 0}, "on_each_pair's_order": {"agree": 5, "disagree": 1}, "mean_difference": -0.248, "mean_absolute_difference_as_percent_of_the_mean_size": 7.9, "mean_absolute_difference_in_changes_between_members_as_percent_of_their_mean_size": 22.5}}}]}